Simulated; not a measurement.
{"series": "Metals in organosilicate glass (SiCOH) with CH₂ as a quarter of its bridges", "what_changes": "the metal", "about": "These values are gathered from the members' own records, and the series may have further members that aren't given here. A pair of members is compared in the methods that have both. The methods disagree on it if two put it in opposite orders, each by more than any stated margin, and it's otherwise too close to tell if one is within that margin. Signs are counted likewise. A percentage is null where the mean size is within the margin. Agreement between methods doesn't show that they're right.", "quantities": [{"quantity": "the energy of solution from its own crystal, at the stablest charge with the Fermi level at mid-gap, in eV", "methods_and_checks": ["Plane-wave PAW DFT, at Γ, as means over one to four periodic amorphous cells. The cells were quenched by a learned potential, or built by bond switching with an assumed chemistry and annealed by one, and then relaxed by DFT. r²SCAN found the structures. The other methods are single points at its lowest sites and its one or two highest tops, and may themselves prefer others. DD-PBE0 is PBE0 with 1/ε∞ of exact exchange. The guest is one added atom, and a charge is the whole cell's. No energy of solution was checked against a measurement. Mid-gap is at another absolute energy in each film. A missed site leaves an energy too high, most often for a metal that reacts with the film."], "members": [{"member": "Li", "r²SCAN": -1.08, "PBEsol": -1.06}, {"member": "Be", "note": "Its charge is 0. r²SCAN's cells give 0.72, 0.98 and 0.68. No lower charge than the stablest was tried.", "r²SCAN": 0.79, "PBEsol": 1.0}, {"member": "Na", "r²SCAN": -1.15, "PBEsol": -1.05}, {"member": "Mg", "note": "Its charge is 0. r²SCAN's cells give 0.50, 0.74 and 0.76. No lower charge than the stablest was tried.", "r²SCAN": 0.67, "PBEsol": 0.85}, {"member": "Al", "r²SCAN": 0.95, "PBEsol": 1.1}, {"member": "K", "r²SCAN": -1.58, "PBEsol": -1.42}, {"member": "Ca", "note": "Its charge is +2. r²SCAN's cells give -0.86, -0.18 and -1.00.", "r²SCAN": -0.68, "PBEsol": -0.66}, {"member": "Ti", "r²SCAN": 1.53, "PBEsol": 2.05}, {"member": "V", "r²SCAN": 2.4, "PBEsol": 3.4}, {"member": "Cr", "r²SCAN": 2.21, "PBEsol": 3.28}, {"member": "Mn", "note": "No lower charge than the stablest was tried.", "r²SCAN": 1.97, "PBEsol": 3.16}, {"member": "Fe", "note": "Its charge is 0. r²SCAN's cells give 3.07, 3.12 and 3.03.", "r²SCAN": 3.08, "PBEsol": 3.98}, {"member": "Co", "note": "Its charge is +1. r²SCAN's cells give 2.97, 3.18 and 2.85.", "r²SCAN": 3.0, "PBEsol": 3.92}, {"member": "Ni", "r²SCAN": 2.82, "PBEsol": 2.86}, {"member": "Cu", "r²SCAN": 2.54, "PBEsol": 2.64}, {"member": "Zn", "note": "No lower charge than the stablest was tried.", "r²SCAN": 1.24, "PBEsol": 1.41}, {"member": "Ga", "r²SCAN": 1.67, "PBEsol": 1.6}, {"member": "Ge", "note": "No lower charge than the stablest was tried.", "PBEsol": 2.07}, {"member": "Rb", "r²SCAN": -1.64, "PBEsol": -1.44}, {"member": "Sr", "r²SCAN": -1.06, "PBEsol": -0.98}, {"member": "Y", "note": "Its charge is +1. r²SCAN's cells give -0.15, 0.04 and -1.35.", "r²SCAN": -0.49, "PBEsol": -0.2}, {"member": "Zr", "note": "No lower charge than the stablest was tried.", "r²SCAN": 1.63, "PBEsol": 1.94}, {"member": "Nb", "r²SCAN": 3.55, "PBEsol": 4.19}, {"member": "Mo", "note": "No lower charge than the stablest was tried. Some have doubts on their site or state.", "r²SCAN": 4.5, "PBEsol": 5.25}, {"member": "Ru", "note": "Some have doubts on their site or state.", "r²SCAN": 4.31, "PBEsol": 4.88}, {"member": "Rh"}, {"member": "Pd", "r²SCAN": 2.29, "PBEsol": 2.34}, {"member": "Ag", "note": "Its charge is +1. r²SCAN's cells give 2.15, 2.49 and 2.01.", "r²SCAN": 2.22, "PBEsol": 2.48}, {"member": "Cd", "note": "No lower charge than the stablest was tried.", "r²SCAN": 0.95, "PBEsol": 1.12}, {"member": "Sn", "note": "No lower charge than the stablest was tried.", "r²SCAN": 1.89}, {"member": "Sb", "r²SCAN": 2.01, "PBEsol": 2.31}, {"member": "Cs", "r²SCAN": -1.8, "PBEsol": -1.59}, {"member": "Ba", "r²SCAN": -1.25, "PBEsol": -1.1}, {"member": "La", "r²SCAN": -0.59, "PBEsol": -0.18}, {"member": "Hf", "note": "No lower charge than the stablest was tried.", "r²SCAN": 1.55, "PBEsol": 1.8}, {"member": "Ta", "note": "No lower charge than the stablest was tried."}, {"member": "W", "note": "No lower charge than the stablest was tried. Some have doubts on their site or state.", "r²SCAN": 4.8, "PBEsol": 5.3}, {"member": "Re", "note": "Its charge is 0. r²SCAN's cells give 4.99, 4.54 and 4.78. No lower charge than the stablest was tried.", "r²SCAN": 4.77, "PBEsol": 5.12}, {"member": "Os", "r²SCAN": 4.63, "PBEsol": 4.84}, {"member": "Ir", "note": "Its charge is 0. r²SCAN's cells give 3.65, 3.59 and 3.66. Some have doubts on their site or state.", "r²SCAN": 3.63}, {"member": "Pt", "r²SCAN": 2.25, "PBEsol": 2.46}, {"member": "Au", "note": "No lower charge than the stablest was tried.", "r²SCAN": 2.47, "PBEsol": 2.64}, {"member": "Tl", "note": "Its charge is +1. r²SCAN's cells give 0.64, 0.63 and 0.71.", "r²SCAN": 0.66, "PBEsol": 0.85}, {"member": "Pb", "note": "No lower charge than the stablest was tried.", "PBEsol": 2.22}, {"member": "Bi", "r²SCAN": 2.16, "PBEsol": 2.7}]}, {"quantity": "the energy of solution from the free atom, at the stablest charge with the Fermi level at mid-gap, in eV", "methods_and_checks": ["Plane-wave PAW DFT, at Γ, as means over one to four periodic amorphous cells. The cells were quenched by a learned potential, or built by bond switching with an assumed chemistry and annealed by one, and then relaxed by DFT. r²SCAN found the structures. The other methods are single points at its lowest sites and its one or two highest tops, and may themselves prefer others. DD-PBE0 is PBE0 with 1/ε∞ of exact exchange. The guest is one added atom, and a charge is the whole cell's. No energy of solution was checked against a measurement. Mid-gap is at another absolute energy in each film. A missed site leaves an energy too high, most often for a metal that reacts with the film."]}]}